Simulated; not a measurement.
{"series": "Core-level shifts of O in bulk 2H-MoS₂", "what_changes": "its site, its partner and the charge", "about": "These values are gathered from the members' own records, and the series may have further members that aren't given here. A pair of members is compared in the methods that have both. The methods disagree on it if two put it in opposite orders, each by more than any stated margin, and it's otherwise too close to tell if one is within that margin. Signs are counted likewise. A percentage is null where the mean size is within the margin. Agreement between methods doesn't show that they're right.", "quantities": [{"quantity": "its O 1s shift, against the line of O_S(0) in the same crystal, in eV", "methods_and_checks": ["Each is a ΔSCF shift in VASP, with a whole core hole, on r²SCAN's structure in a cell of 120 sites, and is positive for a higher binding energy. A small v is a vacancy. This method missed its lab check: r²SCAN's shifts of hosts' atoms were a mean 56% off those measured for the same bonds at surfaces, at interfaces and in films, mostly too large at charged defects and too small at neutral ones, and its shifts of guests were 89% off. That of Si–H in silicon had the wrong sign, and no metal's line was checked."], "members": [{"member": "Cl_S–O_S(+1)", "note": "The O has 3 Mo at 2.05 Å.", "r²SCAN": 0.58, "HSE06": 0.59, "PBEsol": 0.56}, {"member": "F_S–O_S(+1)", "note": "The O has 3 Mo at 2.04 Å and 1 F at 2.38 Å.", "r²SCAN": 0.73, "HSE06": 0.75, "PBEsol": 0.69}, {"member": "F_S–O_S(-1)", "note": "The O has 3 Mo at 1.99 to 2.06 Å and 1 F at 2.55 Å.", "r²SCAN": -0.28, "HSE06": -0.32, "PBEsol": -0.29}, {"member": "N_S–O_S(-1)", "note": "The O has 3 Mo at 2.08 Å and 1 N at 2.39 Å.", "r²SCAN": -0.69, "HSE06": -0.69, "PBEsol": -0.68}, {"member": "Nb_Mo–O_S(-1)", "note": "The O has 2 Mo at 2.07 Å and 1 Nb at 2.08 Å.", "r²SCAN": -0.59, "HSE06": -0.6, "PBEsol": -0.58}, {"member": "O_S–H_i(+1)", "note": "The O has 1 H at 0.98 Å, 3 Mo at 2.17 Å and 1 S at 2.76 Å.", "r²SCAN": 2.87, "HSE06": 2.93, "PBEsol": 2.7}, {"member": "O_S–O_S(0)", "note": "The O has 3 Mo at 2.06 Å and 1 O at 2.35 Å.", "r²SCAN": -0.02, "HSE06": -0.01, "PBEsol": -0.03}, {"member": "O_S–P_S(-1)", "note": "The O has 3 Mo at 2.06 Å.", "r²SCAN": -0.48, "HSE06": -0.5, "PBEsol": -0.46}, {"member": "O_S–Se_S(0)", "note": "The O has 3 Mo at 2.06 to 2.07 Å.", "r²SCAN": 0.01, "HSE06": 0.01, "PBEsol": 0.01}, {"member": "O_S–Ta_Mo(-1)", "note": "The O has 1 Ta at 2.06 Å and 2 Mo at 2.08 Å.", "r²SCAN": -0.51, "HSE06": -0.53, "PBEsol": -0.51}, {"member": "O_S–Ti_Mo(-2)", "note": "The O has 1 Ti at 2.02 Å and 2 Mo at 2.06 Å.", "r²SCAN": -1.27, "HSE06": -1.32, "PBEsol": -1.25}, {"member": "O_S–W_Mo(0)", "note": "The O has 1 W at 2.05 Å and 2 Mo at 2.08 Å.", "r²SCAN": 0.12, "HSE06": 0.13, "PBEsol": 0.11}, {"member": "O_S–v_Mo(-2)", "note": "The O has 2 Mo at 1.91 to 2.00 Å.", "r²SCAN": -1.87, "HSE06": -1.97, "PBEsol": -1.85}, {"member": "O_S–v_S(0)", "note": "The O has 3 Mo at 2.04 Å.", "r²SCAN": 0.04, "HSE06": 0.06, "PBEsol": 0.05}], "agreement": {"margin": 0.1, "all methods": {"on_each_member's_sign": {"agree": 11, "disagree": 0, "too_close_to_tell": 3}, "on_each_pair's_order": {"agree": 82, "disagree": 0, "too_close_to_tell": 9}}, "HSE06 against r²SCAN": {"on_each_member's_sign": {"agree": 11, "disagree": 0, "too_close_to_tell": 3}, "on_each_pair's_order": {"agree": 83, "disagree": 0, "too_close_to_tell": 8}, "mean_difference": -0.00786, "mean_absolute_difference_as_percent_of_the_mean_size": 3.7, "mean_absolute_difference_in_changes_between_members_as_percent_of_their_mean_size": 3.6}, "PBEsol against r²SCAN": {"on_each_member's_sign": {"agree": 11, "disagree": 0, "too_close_to_tell": 3}, "on_each_pair's_order": {"agree": 83, "disagree": 0, "too_close_to_tell": 8}, "mean_difference": -0.0121, "mean_absolute_difference_as_percent_of_the_mean_size": 3.5, "mean_absolute_difference_in_changes_between_members_as_percent_of_their_mean_size": 3.6}}}]}